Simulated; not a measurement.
{"property": "nucleation of a metal on a surface: a small cluster, flat against heaped", "metal": "Ir", "atoms": 6, "substrate": "Cu(100)", "series": ["Ir clusters on Cu(100), by the number of atoms", "Clusters of 6 atoms on Cu(100), by the metal", "Clusters of 6 Ir atoms, by the substrate"], "slab": "The slab was cut from the bulk crystal, and its lowest 32 atoms are held. Its cell has 80 atoms.", "method": "Plane-wave PAW DFT, with a dipole correction, a 3×3 k-mesh and 0.15 eV of Gaussian smearing, from which the energies are extrapolated to none. r²SCAN+rVV10 (cutoff 570 eV) chose the structures. RPBE (420 eV) and PBEsol (420 eV) relaxed those again wherever they give a value, with no wider search. Each of these has its own lattice constant. In the DFT code each final energy had a search for lower electronic states with collinear spins, which doesn't try every magnetic order. There is no spin–orbit, zero-point or thermal term, and no vibrations were calculated. The free atom is in each method's lowest state, which needn't be the real atom's.", "search": "The learned potentials PET-MAD-S v1.6.0 and PET-OMat-S v1.0.0 (with D3) relaxed 200 random, grown and altered starts, and any that split or came within 4.3 Å of its periodic image was dropped. r²SCAN+rVV10 at 450 eV on a 2×2 k-mesh shifted off Γ began to relax 10 of their low structures, and went on with 3, of which 2 had the full settings. A potential also chose some of the relaxations' steps, but every structure here ends on DFT's own forces (at most 0.06 eV/Å, or 0.08 in the other relaxed methods).", "definitions": "A cluster is heaped if an atom sits on top of others, or stands over 1.2 Å above one and clearly further from the slab, so an upright one counts. Any other is called flat, and can be tilted, puckered or even three-dimensional. Either may be a saddle. One under which a bond of the slab has parted counts apart, as reacted. Reactions, alloying and defects weren't searched for. But for their difference, the energies are of the lower of flat and heaped, and a positive binding is a gain.", "known_errors": "This method missed our own marks against measurements. In r²SCAN+rVV10, dimers' binding on metals had a median error of 47% (0.09 eV; always guessing the measured median gives 34%), too strong in 6 of 14, with the right sign in 10 of 11 changes over 0.1 eV. Lone atoms' binding, nearly all on metals, had a median error of 26% (0.53 eV; always guessing the measured median gives 15%), too strong in 21 of 26, with the right sign in 48 of 62 changes over 0.1 eV. Whether the flat cluster of six is the lower gave the observed wetting in 50 of 59 pairs, and wrongly said 'wets' in 9 and 'does not wet' in 0, while guessing that metals alone are wetted gets 50. No nitride, silica or passivated face was among these. A search of twice the effort from another seed, on 25 random pairs of this sort, ended over 0.1 eV lower for 8 of 129 structures and as much higher for 1 (by at most 1.2 eV, or 11% of that one's binding against free atoms). It found 6 forms that the first hadn't, and missed 3. With a denser mesh (and a metal one layer thicker) or a wider sheet, the binding per atom of 12 clusters of four against free atoms moved by at most 0.09 eV (2%). Heaped less flat moved by at most 0.11 eV (10% of its mean size), but for one case whose new search missed the lowest heap, by 2.0 eV.", "doubts": ["Some of these results are doubtful; see the notes after them."], "energies_eV": {"heaped less flat, for the whole cluster (positive if flat is lower)": {"r²SCAN+rVV10": 1.7, "RPBE": 1.31, "PBEsol": 1.61}, "binding per atom, against lone adatoms": {"r²SCAN+rVV10": 1.28, "RPBE": 1.1, "PBEsol": 1.3}, "binding of the last atom, against a lone adatom": {"r²SCAN+rVV10": 2.39, "RPBE": 2.14, "PBEsol": 2.46}, "energy per atom over the bulk metal": {"r²SCAN+rVV10": 1.27, "RPBE": 1.13, "PBEsol": 1.33}, "binding per atom, against free atoms": {"r²SCAN+rVV10": 6.31, "RPBE": 5.4, "PBEsol": 7.04}, "binding against two clusters, of 4 and 2 atoms": {"r²SCAN+rVV10": 2.44, "RPBE": 2.28, "PBEsol": 2.66}, "binding against two clusters, of 3 and 3 atoms": {"r²SCAN+rVV10": 2.36, "RPBE": 2.05, "PBEsol": 2.56}}, "agreement_on_the_sign": {"heaped less flat, for the whole cluster (positive if flat is lower)": "all 3 methods agree", "binding per atom, against lone adatoms": "all 3 methods agree"}, "structures_in_r²SCAN+rVV10": {"surface_cell_ang": [[10.07, 0.0], [0.0, 10.07]], "flat": {"shape": "planar", "raised_atoms": 0, "distances_between_neighbours_ang": [2.44, 2.44, 2.45, 2.45, 2.45, 2.45, 2.46], "each_atom's_nearest_in_the_slab_ang": ["Cu 2.51, Cu 2.51, Cu 2.58, Cu 2.58", "Cu 2.54, Cu 2.56, Cu 2.57, Cu 2.62", "Cu 2.54, Cu 2.57, Cu 2.57, Cu 2.62", "Cu 2.54, Cu 2.57, Cu 2.57, Cu 2.62", "Cu 2.51, Cu 2.51, Cu 2.58, Cu 2.58", "Cu 2.54, Cu 2.57, Cu 2.57, Cu 2.62"], "heights_over_the_clean_slab's_highest_atom_but_H_ang": [1.71, 1.86, 1.86, 1.86, 1.71, 1.86], "largest_move_of_a_slab_atom_but_H_ang": 0.16, "bader_charge_e": -1.45, "atoms'_Hirshfeld_moments_muB": [0.0, 0.5, 0.5, 0.5, 0.0, 0.5], "moment_of_the_cell_muB": 2.3, "work_function_eV": 5.18, "binding_within_the_cluster_lifted_off_and_frozen_eV": 21.99, "binding_of_that_frozen_cluster_to_the_slab_eV": 15.86, "distance_to_its_periodic_image_ang": 5.2, "atoms_from_its_middle_ang": ["Ir 0.00 -1.23 -0.10", "Ir 2.44 -1.22 0.05", "Ir -2.44 -1.22 0.05", "Ir -2.44 1.22 0.05", "Ir 0.00 1.23 -0.10", "Ir 2.44 1.22 0.05"], "nearest_slab_atoms_ang": ["Cu -1.27 2.60 -1.78", "Cu 1.27 2.60 -1.78", "Cu -1.27 -2.60 -1.78", "Cu 1.27 -2.60 -1.78", "Cu 3.78 -2.52 -1.68", "Cu -3.78 2.52 -1.68", "Cu 3.78 2.52 -1.68", "Cu -3.78 -2.52 -1.68", "Cu 3.82 0.00 -1.73", "Cu -3.82 0.00 -1.73", "Cu -1.30 0.00 -1.97", "Cu 1.30 0.00 -1.97"]}, "heaped": {"shape": "three-dimensional", "raised_atoms": 1, "distances_between_neighbours_ang": [2.39, 2.4, 2.43, 2.44, 2.45, 2.49, 2.55, 2.58], "each_atom's_nearest_in_the_slab_ang": ["Cu 2.53, Cu 2.55, Cu 2.55, Cu 2.60", "Cu 2.54, Cu 2.57, Cu 2.57, Cu 2.59", "Cu 2.45, Cu 2.47, Cu 2.49, Cu 2.53", "Cu 2.51, Cu 2.54, Cu 2.60, Cu 2.63", "Cu 2.50, Cu 2.53, Cu 2.54, Cu 2.60", "Cu 3.27"], "heights_over_the_clean_slab's_highest_atom_but_H_ang": [1.82, 1.77, 1.71, 1.8, 1.78, 3.24], "largest_move_of_a_slab_atom_but_H_ang": 0.15, "bader_charge_e": -1.22, "atoms'_Hirshfeld_moments_muB": [0.6, 0.1, 0.5, 0.2, 0.5, 0.9], "moment_of_the_cell_muB": 3.1, "work_function_eV": 4.89, "binding_within_the_cluster_lifted_off_and_frozen_eV": 21.67, "binding_of_that_frozen_cluster_to_the_slab_eV": 14.48, "distance_to_its_periodic_image_ang": 5.1, "atoms_from_its_middle_ang": ["Ir 2.29 1.05 -0.20", "Ir -0.14 1.04 -0.25", "Ir -2.72 1.14 -0.31", "Ir -0.09 -1.45 -0.22", "Ir 2.33 -1.40 -0.24", "Ir -1.67 -0.37 1.22"], "nearest_slab_atoms_ang": ["Cu -3.99 -0.15 -1.96", "Cu -4.02 2.45 -1.95", "Cu -1.41 2.48 -1.95", "Cu 3.65 -2.69 -1.93", "Cu -1.40 -2.72 -1.94", "Cu 3.59 2.39 -1.91", "Cu -1.49 -0.23 -2.04", "Cu 3.66 -0.15 -1.99", "Cu 1.13 -2.79 -2.00", "Cu 1.10 2.44 -1.97", "Cu 1.10 -0.17 -2.17"]}}, "lone_adatom": {"binding_against_the_free_atom_eV": {"r²SCAN+rVV10": 5.02, "RPBE": 4.3, "PBEsol": 5.74}, "in_r²SCAN+rVV10": {"each_atom's_nearest_in_the_slab_ang": ["Cu 2.39, Cu 2.39, Cu 2.39, Cu 2.39"], "heights_over_the_clean_slab's_highest_atom_but_H_ang": [1.55], "largest_move_of_a_slab_atom_but_H_ang": 0.12, "bader_charge_e": -0.51, "atoms'_Hirshfeld_moments_muB": [0.6], "moment_of_the_cell_muB": 0.6, "work_function_eV": 4.59}}, "free_atom's_unpaired_electrons": {"r²SCAN+rVV10": 3.0, "RPBE": 3.0, "PBEsol": 3.0}, "bulk_metal_cohesive_energy_eV": {"r²SCAN+rVV10": 7.58, "RPBE": 6.53, "PBEsol": 8.38}, "clean_slab_in_r²SCAN+rVV10": {"work_function_eV": 4.6}, "other_runs": "Those of the lone adatom, the clean slab and the other references are in this pair's record of two atoms, and each smaller cluster's in its own.", "notes_on_the_results": {"doubts": ["With 4, 5 and 6 Ir a learned potential gave a lower structure that came too near its periodic image, such as an endless chain, so a larger cell may hold a lower and longer shape.", "With 3 Ir a reacted structure lies lower in r²SCAN+rVV10, so the intact ones that the energies use are only metastable."]}, "run_times": ["search for a cluster's structures on the learned potential PET-MAD-S v1.6.0 (86 atoms): 1,141 s on 8 vCPUs (AMD EPYC).", "search for a cluster's structures on the learned potential PET-OMat-S v1.0.0 (86 atoms): 415 s on 8 vCPUs (AMD EPYC).", "r²SCAN+rVV10 points of a first look at a cluster (first steps chosen on PET-MAD-S v1.6.0, corrected to them), in the DFT code, 5 runs (86 atoms): 326 to 446 s each on 8 vCPUs (AMD EPYC, Intel Xeon).", "r²SCAN+rVV10 points of a first look at a cluster (first steps chosen on PET-OMat-S v1.0.0, corrected to them), in the DFT code, 5 runs (86 atoms): 366 to 777 s each on 8 vCPUs (AMD EPYC, Intel Xeon).", "r²SCAN+rVV10 points that relax a cluster, with the search for lower states (first steps chosen on PET-MAD-S v1.6.0, corrected to them), in the DFT code, 2 runs (86 atoms): 1,003 to 1,804 s each on 16 vCPUs (AMD EPYC, Intel Xeon).", "RPBE points that relax a cluster, with the search for lower states (first steps chosen on PET-MAD-S v1.6.0, corrected to them), in the DFT code, 2 runs (86 atoms): 711 to 726 s each on 16 vCPUs (AMD EPYC, Intel Xeon).", "PBEsol points that relax a cluster, with the search for lower states (first steps chosen on PET-MAD-S v1.6.0, corrected to them), in the DFT code, 2 runs (86 atoms): 755 to 823 s each on 16 vCPUs (AMD EPYC).", "r²SCAN+rVV10 single points of a cluster lifted off its slab, with the search for lower states, in the DFT code, 2 runs (6 atoms): 503 to 1,014 s each on 8 vCPUs (AMD EPYC)."]}